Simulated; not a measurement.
{"material": "P31c Si₃N₄(10-10) on P6₃mc GaN(11-20)", "family": "junctions of semiconductors and insulators", "design": {"substrate": "GaN", "film": "Si3N4 P31c", "fit": 1}, "method": "One abrupt interface between two stoichiometric slabs in vacuum, at 0 K, with the film strained to the substrate. Indices are on the axes of each space group's standard setting. Each crystal was relaxed beforehand in r²SCAN+rVV10 in VASP. The learned potential PET-MAD ranked its faces and endings, and with D3 chose the arrangement, and but for magnetic metals and some other magnets set the film's thinning and inner displacements and each slab's far face, which DFT holds as they are. r²SCAN+rVV10 in our DFT code (PAW, 480 eV, dipole correction) relaxed up to 6 Å on each side of the interface, and the same atoms of each slab alone, for up to three pairs of endings. The values are those of the pair with the highest work of separation less the cost of its two cuts, which is the potential's less what the bare slabs gain in DFT. Band edges are those of the unstrained bulk crystals in HSE06, plus any spin–orbit shift from r²SCAN in VASP, lined up by the atoms' potentials in each slab's middle, and followed to the interface along any field there.", "check_against_measurements": {"summary": "The valence offsets were compared with published measurements on 103 pairs, whatever face was measured, and the conduction offsets on 40, many of them derived from measured gaps. They were 0.91 and 0.93 eV off (root mean square). Half of the valence offsets were within 0.38 eV, but 19 missed by over 1 eV, and the worst by 3.9 eV. Sorted afterwards, those with a face that is said to be made neutral by a partly filled plane, or with a warning of a field, did no better than predicting no change, and those with a gap of over 6 eV were about 1.2 eV off. The work and the dipole are unchecked. About a fifth of the library was added after this comparison: most of its magnets, ordered alloys and semimetals, every crystal of over 24 atoms, and those with Pr, Nd or a noble gas.", "properties": {"valence offset": {"bar": "missed, with a mean error in a change of 0.92 eV, against a bar of 0.35 and 1.76 for predicting no change", "least_change_taken_as_resolved": "0.95 eV"}, "conduction offset": {"bar": "missed, with a mean error in a change of 0.70 eV, against a bar of 0.35 and 1.42 for predicting no change", "least_change_taken_as_resolved": "0.95 eV"}}}, "warnings": ["Only those faces of Si₃N₄ that have small cells were tried, so it may have one of lower energy.", "Nothing tests how far the two crystals would react in time, or whether this interface could be grown. Other faces, endings or oxygen contents can give very different values."], "caution": "Some of these results are doubtful; see the notes after them.", "substrate": {"formula": "GaN", "space_group": "P6_3mc", "lattice_lengths_A": [3.182, 3.182, 5.183], "face": "(11-20)", "cells_in_the_ending": 1, "outer_planes_before_relaxing": "Ga₂N₂, Ga₂N₂ at 1.6 Å", "on_the_relaxed_bare_face": "each element's outermost atom lies at a depth of 0.0 Å for N and 0.2 Å for Ga", "hse06_gap_eV": 3.2, "r2scan_rvv10_gap_without_spin_orbit_coupling_eV": 2.32, "spin_orbit_coupling_included": true, "bare_ionisation_energy_eV": 6.63, "bare_electron_affinity_eV": 3.43}, "film": {"formula": "Si3N4", "space_group": "P31c", "lattice_lengths_A": [7.744, 7.744, 5.614], "face": "(10-10)", "cells_in_the_ending": 1, "outer_planes_before_relaxing": "N₂, Si₂N at 0.5 Å, Si at 1.1 Å, Si at 1.7 Å (the cut goes through a plane of N₄, and leaves it partly filled, with N₂)", "on_the_relaxed_bare_face": "each element's outermost atom lies at a depth of 0.0 Å for N and 0.7 Å for Si", "note": "The lattice lengths are the unstrained crystal's, and the bare levels the strained film's.", "hse06_gap_eV": 6.14, "r2scan_rvv10_gap_without_spin_orbit_coupling_eV": 5.31, "spin_orbit_coupling_included": false, "bare_ionisation_energy_eV": 8.41, "bare_electron_affinity_eV": 2.26}, "fit": "2 cells of Si₃N₄(10-10) on 3 of GaN(11-20), with [0001] along [1-100], in 85.7 Å² and 312 atoms; the film is strained by +0.4% and −1.8% in the plane and +0.5% along its normal", "values": {"valence_offset_eV": 0.39, "conduction_offset_eV": 3.33, "work_of_separation_J_per_m2": 2.42, "shortest_distance_across_A": 1.83, "interface_dipole_eV": 2.17, "alignment": "staggered (type II), with the lower conduction edge in GaN and the higher valence edge in Si₃N₄"}, "standard_errors": {}, "definitions": {"valence_offset_eV": "The film's valence edge less the substrate's.", "conduction_offset_eV": "The film's conduction edge less the substrate's.", "work_of_separation_J_per_m2": "The energy to part the interface into two relaxed slabs, with the film still strained.", "shortest_distance_across_A": "The shortest distance between an atom of the substrate and one of the film.", "interface_dipole_eV": "How far joining raises the film's levels against the substrate's, from where a common vacuum level puts them."}, "search": ["the learned potential PET-MAD, with D3's dispersion, relaxed 32 placings of 2 pairs of endings, and has a work of separation of 2.41 J/m² for this one", "GaN ends, before relaxing and in one cell of its face, in Ga₂N₂, Ga₂N₂ at 1.6 Å", "Si₃N₄ ends, before relaxing and in one cell of its face, in N₂, Si₂N at 0.5 Å, Si at 1.1 Å, Si at 1.7 Å (the cut goes through a plane of N₄, and leaves it partly filled, with N₂)"], "other_endings": ["in the same DFT with Si₃N₄ ending in Si, SiN at 0.7 Å, N₄ at 1.2 Å, Si at 1.7 Å (the cut goes through a plane of Si₂, and leaves it partly filled, with Si), which ranks 0.39 J/m² behind: valence offset +0.23 eV, conduction offset +3.17 eV, dipole +0.22 eV and work of separation 1.93 J/m², with a bare ionisation energy of 6.62 eV for Si₃N₄ and Si–N nearest across (its joined cell's furthest atom, of Si, moved 1.21 Å; less sure, for states deep in a bare slab's gap and a rearranged joined cell)"], "bonding": "shortest distance across 1.83 Å (N–Ga, the film's atom first); contacts within 1.17 times their covalent radii and 0.7 Å of both atoms' shortest: N–Ga 7.0 per nm² at 1.83–1.97 Å, Si–N 5.8 per nm² at 1.83–1.89 Å", "structure": {"cell_A": [[0.0, 5.512, 0.0], [-15.548, 0.0, 0.0], [0.0, 0.0, 51.84]], "symbols": "Ga Ga N N Ga Ga N N Ga Ga N N Ga Ga N N Ga Ga N N Ga Ga N N Ga Ga N N Ga Ga N N Ga Ga N N Ga Ga N N Ga Ga N N Ga Ga N N Ga Ga N N Ga Ga N N Ga Ga N N Ga Ga N N Ga Ga N N Ga Ga N N Ga Ga N N Ga Ga N N Ga Ga N N Ga Ga N N Ga Ga N N Ga Ga N N Ga Ga N N Ga Ga N N Ga Ga N N Ga Ga N N Ga Ga N N Ga Ga N N Ga Ga N N Ga Ga N N Ga Ga N N Ga Ga N N Ga Ga N N Ga Ga N N N N N Si Si Si Si N N N N N Si Si Si Si N N N N N Si Si Si Si N N N N N N Si Si Si Si N N N N N Si Si Si Si N N N N N Si Si Si Si N N N N N N Si Si Si Si N N N N N Si Si Si Si N N N N N Si Si Si Si N N N N N N Si Si Si Si N N N N N Si Si Si Si N N N N N Si Si Si Si N N N N N N Si Si Si Si N N N N N Si Si Si Si N N N N N Si Si Si Si N N N N N N Si Si Si Si N N N N N Si Si Si Si N N N N N Si Si Si Si N N N", "substrate_atoms": 144, "positions_from_the_learned_potential_A": [[-5.31, 0.73, 6.75], [-7.9, 4.78, 6.74], [-7.12, 0.93, 6.52], [-9.71, 4.57, 6.52], [-5.18, 3.65, 8.07], [-7.77, 1.86, 8.07], [-7.13, 3.68, 8.1], [-9.72, 1.84, 8.1], [-5.19, 0.91, 9.72], [-7.78, 4.6, 9.72], [-7.14, 0.93, 9.69], [-9.73, 4.58, 9.69], [-5.18, 3.67, 11.29], [-7.77, 1.84, 11.29], [-7.14, 3.67, 11.29], [-9.73, 1.84, 11.29], [-5.18, 0.92, 12.88], [-7.77, 4.59, 12.88], [-7.14, 0.92, 12.88], [-9.73, 4.59, 12.88], [-5.18, 3.67, 14.47], [-7.77, 1.84, 14.47], [-7.14, 3.67, 14.47], [-9.73, 1.84, 14.47], [-5.18, 0.92, 16.06], [-7.77, 4.59, 16.06], [-7.14, 0.92, 16.06], [-9.73, 4.59, 16.06], [-5.18, 3.67, 17.65], [-7.77, 1.84, 17.65], [-7.14, 3.67, 17.65], [-9.73, 1.84, 17.65], [-5.21, 0.91, 19.24], [-7.78, 4.57, 19.28], [-7.15, 0.92, 19.28], [-9.72, 4.58, 19.29], [-5.21, 3.62, 20.79], [-7.77, 1.81, 20.9], [-7.16, 3.67, 20.93], [-9.72, 1.82, 20.96], [-5.13, 0.83, 22.51], [-7.76, 4.55, 22.61], [-7.12, 0.89, 22.51], [-9.75, 4.54, 22.56], [-4.8, 3.45, 23.87], [-7.59, 1.82, 24.13], [-6.92, 3.58, 24.2], [-9.98, 1.8, 24.46], [-0.13, 0.73, 6.75], [-2.72, 4.78, 6.74], [-1.93, 0.93, 6.52], [-4.52, 4.57, 6.52], [-0.0, 3.65, 8.07], [-2.59, 1.86, 8.07], [-1.95, 3.68, 8.1], [-4.54, 1.84, 8.1], [-0.01, 0.91, 9.72], [-2.6, 4.6, 9.72], [-1.96, 0.93, 9.69], [-4.55, 4.58, 9.69], [-0.0, 3.67, 11.29], [-2.59, 1.84, 11.29], [-1.95, 3.67, 11.29], [-4.54, 1.84, 11.29], [-0.0, 0.92, 12.88], [-2.59, 4.59, 12.88], [-1.95, 0.92, 12.88], [-4.54, 4.59, 12.88], [-0.0, 3.67, 14.47], [-2.59, 1.84, 14.47], [-1.95, 3.67, 14.47], [-4.54, 1.84, 14.47], [-0.0, 0.92, 16.06], [-2.59, 4.59, 16.06], [-1.95, 0.92, 16.06], [-4.54, 4.59, 16.06], [-0.0, 3.67, 17.65], [-2.59, 1.84, 17.65], [-1.95, 3.67, 17.65], [-4.54, 1.84, 17.65], [-15.55, 0.92, 19.2], [-2.61, 4.6, 19.2], [-1.96, 0.91, 19.21], [-4.56, 4.58, 19.24], [-15.51, 3.7, 20.75], [-2.63, 1.87, 20.74], [-1.94, 3.67, 20.81], [-4.57, 1.79, 20.87], [-15.5, 1.03, 22.28], [-2.58, 4.73, 22.24], [-1.9, 0.95, 22.24], [-4.46, 4.51, 22.32], [-0.11, 3.87, 23.9], [-2.25, 1.86, 23.85], [-1.87, 3.5, 24.64], [-4.3, 1.68, 24.08], [-10.49, 0.73, 6.75], [-13.08, 4.78, 6.74], [-12.3, 0.93, 6.52], [-14.89, 4.57, 6.52], [-10.37, 3.65, 8.07], [-12.96, 1.86, 8.07], [-12.32, 3.68, 8.1], [-14.91, 1.84, 8.1], [-10.37, 0.91, 9.72], [-12.96, 4.6, 9.72], [-12.33, 0.93, 9.69], [-14.92, 4.58, 9.69], [-10.37, 3.67, 11.29], [-12.96, 1.84, 11.29], [-12.32, 3.67, 11.29], [-14.91, 1.84, 11.29], [-10.37, 0.92, 12.88], [-12.96, 4.59, 12.88], [-12.32, 0.92, 12.88], [-14.91, 4.59, 12.88], [-10.37, 3.67, 14.47], [-12.96, 1.84, 14.47], [-12.32, 3.67, 14.47], [-14.91, 1.84, 14.47], [-10.37, 0.92, 16.06], [-12.96, 4.59, 16.06], [-12.32, 0.92, 16.06], [-14.91, 4.59, 16.06], [-10.37, 3.67, 17.65], [-12.96, 1.84, 17.65], [-12.32, 3.67, 17.65], [-14.91, 1.84, 17.65], [-10.34, 0.92, 19.28], [-12.93, 4.62, 19.24], [-12.28, 0.93, 19.22], [-14.89, 4.62, 19.18], [-10.36, 3.68, 20.89], [-12.94, 1.89, 20.77], [-12.31, 3.73, 20.87], [-14.87, 1.9, 20.68], [-10.43, 0.9, 22.55], [-13.04, 4.69, 22.42], [-12.35, 1.0, 22.37], [-14.98, 4.71, 22.25], [-10.59, 3.68, 24.1], [-13.22, 1.97, 23.9], [-12.58, 3.8, 24.19], [-15.05, 2.14, 23.7], [-13.71, 4.59, 44.73], [-0.45, 2.68, 45.32], [-11.02, 3.33, 45.14], [-9.73, 2.5, 44.63], [-15.07, 3.65, 44.43], [-12.29, 3.56, 44.13], [-13.32, 0.41, 43.46], [-12.53, 1.98, 43.22], [-12.14, 4.8, 42.91], [-9.72, 1.66, 43.08], [-15.3, 3.35, 42.76], [-14.81, 0.53, 42.55], [-0.39, 1.81, 42.3], [-11.16, 1.79, 42.04], [-14.97, 4.57, 41.62], [-11.98, 4.56, 41.26], [-10.91, 3.25, 41.05], [-11.38, 0.59, 40.76], [-13.59, 4.26, 40.66], [-0.75, 2.02, 40.61], [-0.71, 4.78, 40.51], [-1.67, 3.4, 40.14], [-0.63, 0.7, 39.55], [-11.35, 0.7, 39.02], [-13.83, 4.58, 38.99], [-14.64, 0.58, 38.74], [-12.19, 4.81, 38.46], [-1.95, 3.45, 38.43], [-1.95, 0.7, 38.43], [-12.19, 2.06, 38.4], [-14.64, 3.33, 38.12], [-13.83, 1.82, 37.87], [-11.35, 3.46, 37.84], [-0.63, 3.45, 37.32], [-1.65, 0.69, 36.73], [-0.7, 2.05, 36.31], [-0.74, 4.81, 36.28], [-13.62, 1.49, 36.18], [-11.43, 3.34, 36.11], [-10.89, 0.58, 35.8], [-12.05, 1.82, 35.53], [-14.97, 1.82, 35.16], [-11.08, 4.58, 34.97], [-0.39, 4.58, 34.59], [-14.78, 3.33, 34.32], [-15.31, 0.58, 34.01], [-1.96, 4.25, 33.94], [-12.4, 2.06, 33.84], [-12.36, 4.81, 33.82], [-13.31, 3.45, 33.4], [-12.29, 0.7, 32.81], [-15.24, 0.7, 32.28], [-9.94, 4.58, 32.25], [-10.76, 0.58, 32.0], [-0.53, 4.81, 31.72], [-13.61, 3.45, 31.69], [-13.61, 0.7, 31.69], [-0.53, 2.06, 31.66], [-10.76, 3.33, 31.38], [-9.94, 1.82, 31.13], [-15.24, 3.46, 31.1], [-12.29, 3.46, 30.59], [-13.36, 0.7, 29.99], [-12.38, 2.05, 29.62], [-12.42, 4.83, 29.58], [-9.71, 1.54, 29.48], [-15.24, 3.3, 29.35], [-14.79, 0.55, 29.04], [-0.39, 1.82, 28.7], [-11.09, 1.85, 28.5], [-14.98, 4.54, 28.16], [-12.05, 4.67, 27.92], [-11.0, 3.35, 27.67], [-11.25, 0.6, 27.38], [-13.53, 4.38, 27.11], [-0.66, 1.97, 26.97], [-0.85, 4.7, 27.2], [-1.68, 3.36, 26.46], [-0.71, 0.47, 26.04], [-10.99, 0.75, 25.62], [-13.47, 4.89, 25.43], [-15.05, 5.25, 25.03], [-12.57, 0.79, 25.17], [-9.9, 4.82, 25.54], [-5.93, 4.59, 44.73], [-8.22, 2.68, 45.32], [-3.25, 3.33, 45.14], [-1.96, 2.5, 44.63], [-7.29, 3.65, 44.43], [-4.52, 3.56, 44.13], [-5.54, 0.41, 43.46], [-4.75, 1.98, 43.22], [-4.37, 4.8, 42.91], [-1.95, 1.66, 43.08], [-7.52, 3.35, 42.76], [-7.03, 0.53, 42.55], [-8.17, 1.81, 42.3], [-3.38, 1.79, 42.04], [-7.2, 4.57, 41.62], [-4.21, 4.56, 41.26], [-3.13, 3.25, 41.05], [-3.61, 0.59, 40.76], [-5.82, 4.26, 40.66], [-8.52, 2.02, 40.61], [-8.49, 4.78, 40.51], [-9.45, 3.4, 40.14], [-8.4, 0.7, 39.55], [-3.58, 0.7, 39.02], [-6.05, 4.58, 38.99], [-6.87, 0.58, 38.74], [-4.42, 4.81, 38.46], [-9.73, 3.45, 38.43], [-9.72, 0.7, 38.43], [-4.42, 2.06, 38.4], [-6.87, 3.33, 38.12], [-6.05, 1.82, 37.87], [-3.58, 3.46, 37.84], [-8.4, 3.45, 37.32], [-9.42, 0.69, 36.73], [-8.47, 2.05, 36.31], [-8.51, 4.81, 36.28], [-5.85, 1.49, 36.18], [-3.65, 3.34, 36.11], [-3.11, 0.58, 35.8], [-4.28, 1.82, 35.53], [-7.2, 1.82, 35.16], [-3.31, 4.58, 34.97], [-8.16, 4.58, 34.59], [-7.0, 3.33, 34.32], [-7.54, 0.58, 34.01], [-9.73, 4.25, 33.94], [-4.63, 2.06, 33.84], [-4.59, 4.81, 33.82], [-5.54, 3.45, 33.4], [-4.51, 0.7, 32.81], [-7.46, 0.7, 32.28], [-2.17, 4.58, 32.25], [-2.98, 0.58, 32.0], [-8.3, 4.81, 31.72], [-5.84, 3.45, 31.69], [-5.84, 0.7, 31.69], [-8.3, 2.06, 31.66], [-2.98, 3.33, 31.38], [-2.16, 1.82, 31.13], [-7.46, 3.46, 31.1], [-4.51, 3.46, 30.56], [-5.5, 0.71, 29.99], [-4.55, 2.06, 29.58], [-4.69, 4.77, 29.47], [-1.96, 1.54, 29.39], [-7.5, 3.3, 29.43], [-6.97, 0.64, 29.11], [-8.17, 1.85, 28.8], [-3.35, 1.81, 28.35], [-7.15, 4.6, 28.4], [-4.38, 4.52, 27.72], [-3.2, 3.26, 27.39], [-3.94, 0.62, 27.25], [-6.03, 4.14, 27.21], [-8.68, 2.14, 27.08], [-8.58, 4.89, 27.58], [-9.54, 3.68, 26.91], [-8.58, 0.55, 26.35], [-3.8, 0.61, 25.49], [-6.32, 4.62, 25.56], [-7.19, 0.56, 25.45], [-4.69, 4.75, 25.15], [-2.16, 0.62, 25.2]], "relaxed_positions_A": [[-5.31, 0.73, 6.75], [-7.9, 4.78, 6.74], [-7.12, 0.93, 6.52], [-9.71, 4.57, 6.52], [-5.18, 3.65, 8.07], [-7.77, 1.86, 8.07], [-7.13, 3.68, 8.1], [-9.72, 1.84, 8.1], [-5.19, 0.91, 9.72], [-7.78, 4.6, 9.72], [-7.14, 0.93, 9.69], [-9.73, 4.58, 9.69], [-5.18, 3.67, 11.29], [-7.77, 1.84, 11.29], [-7.14, 3.67, 11.29], [-9.73, 1.84, 11.29], [-5.18, 0.92, 12.88], [-7.77, 4.59, 12.88], [-7.14, 0.92, 12.88], [-9.73, 4.59, 12.88], [-5.18, 3.67, 14.47], [-7.77, 1.84, 14.47], [-7.14, 3.67, 14.47], [-9.73, 1.84, 14.47], [-5.18, 0.92, 16.06], [-7.77, 4.59, 16.06], [-7.14, 0.92, 16.06], [-9.73, 4.59, 16.06], [-5.18, 3.67, 17.65], [-7.77, 1.84, 17.65], [-7.14, 3.67, 17.65], [-9.73, 1.84, 17.65], [-5.2, 0.9, 19.25], [-7.78, 4.58, 19.28], [-7.15, 0.92, 19.27], [-9.72, 4.58, 19.28], [-5.2, 3.63, 20.79], [-7.77, 1.81, 20.9], [-7.15, 3.67, 20.93], [-9.72, 1.82, 20.95], [-5.12, 0.82, 22.51], [-7.75, 4.55, 22.61], [-7.11, 0.89, 22.5], [-9.74, 4.55, 22.56], [-4.82, 3.45, 23.86], [-7.61, 1.82, 24.13], [-6.91, 3.58, 24.18], [-9.98, 1.8, 24.43], [-0.13, 0.73, 6.75], [-2.72, 4.78, 6.74], [-1.93, 0.93, 6.52], [-4.52, 4.57, 6.52], [-0.0, 3.65, 8.07], [-2.59, 1.86, 8.07], [-1.95, 3.68, 8.1], [-4.54, 1.84, 8.1], [-0.01, 0.91, 9.72], [-2.6, 4.6, 9.72], [-1.96, 0.93, 9.69], [-4.55, 4.58, 9.69], [-0.0, 3.67, 11.29], [-2.59, 1.84, 11.29], [-1.95, 3.67, 11.29], [-4.54, 1.84, 11.29], [-0.0, 0.92, 12.88], [-2.59, 4.59, 12.88], [-1.95, 0.92, 12.88], [-4.54, 4.59, 12.88], [-0.0, 3.67, 14.47], [-2.59, 1.84, 14.47], [-1.95, 3.67, 14.47], [-4.54, 1.84, 14.47], [-0.0, 0.92, 16.06], [-2.59, 4.59, 16.06], [-1.95, 0.92, 16.06], [-4.54, 4.59, 16.06], [-0.0, 3.67, 17.65], [-2.59, 1.84, 17.65], [-1.95, 3.67, 17.65], [-4.54, 1.84, 17.65], [-15.55, 0.92, 19.2], [-2.6, 4.6, 19.23], [-1.96, 0.91, 19.21], [-4.55, 4.58, 19.23], [-15.52, 3.7, 20.75], [-2.62, 1.86, 20.75], [-1.94, 3.67, 20.83], [-4.57, 1.79, 20.87], [-15.49, 1.03, 22.29], [-2.55, 4.69, 22.33], [-1.9, 0.94, 22.24], [-4.45, 4.52, 22.31], [-0.1, 3.88, 23.91], [-2.24, 1.86, 23.85], [-1.87, 3.52, 24.62], [-4.29, 1.68, 24.07], [-10.49, 0.73, 6.75], [-13.08, 4.78, 6.74], [-12.3, 0.93, 6.52], [-14.89, 4.57, 6.52], [-10.37, 3.65, 8.07], [-12.96, 1.86, 8.07], [-12.32, 3.68, 8.1], [-14.91, 1.84, 8.1], [-10.37, 0.91, 9.72], [-12.96, 4.6, 9.72], [-12.33, 0.93, 9.69], [-14.92, 4.58, 9.69], [-10.37, 3.67, 11.29], [-12.96, 1.84, 11.29], [-12.32, 3.67, 11.29], [-14.91, 1.84, 11.29], [-10.37, 0.92, 12.88], [-12.96, 4.59, 12.88], [-12.32, 0.92, 12.88], [-14.91, 4.59, 12.88], [-10.37, 3.67, 14.47], [-12.96, 1.84, 14.47], [-12.32, 3.67, 14.47], [-14.91, 1.84, 14.47], [-10.37, 0.92, 16.06], [-12.96, 4.59, 16.06], [-12.32, 0.92, 16.06], [-14.91, 4.59, 16.06], [-10.37, 3.67, 17.65], [-12.96, 1.84, 17.65], [-12.32, 3.67, 17.65], [-14.91, 1.84, 17.65], [-10.34, 0.92, 19.28], [-12.94, 4.62, 19.25], [-12.28, 0.93, 19.22], [-14.89, 4.62, 19.18], [-10.36, 3.68, 20.9], [-12.94, 1.88, 20.78], [-12.31, 3.73, 20.87], [-14.87, 1.9, 20.68], [-10.43, 0.91, 22.56], [-13.04, 4.68, 22.43], [-12.35, 0.99, 22.36], [-14.97, 4.72, 22.24], [-10.58, 3.68, 24.1], [-13.23, 1.97, 23.9], [-12.57, 3.81, 24.18], [-15.04, 2.14, 23.7], [-13.7, 4.58, 44.75], [-0.45, 2.68, 45.34], [-11.02, 3.32, 45.16], [-9.73, 2.5, 44.65], [-15.07, 3.65, 44.44], [-12.29, 3.56, 44.14], [-13.32, 0.41, 43.47], [-12.53, 1.97, 43.24], [-12.14, 4.79, 42.92], [-9.72, 1.66, 43.1], [-15.3, 3.35, 42.78], [-14.81, 0.52, 42.56], [-0.39, 1.81, 42.31], [-11.16, 1.79, 42.05], [-14.97, 4.57, 41.64], [-11.98, 4.56, 41.28], [-10.91, 3.24, 41.06], [-11.38, 0.59, 40.77], [-13.59, 4.26, 40.67], [-0.74, 2.01, 40.62], [-0.71, 4.77, 40.52], [-1.67, 3.39, 40.16], [-0.62, 0.69, 39.56], [-11.35, 0.7, 39.04], [-13.83, 4.57, 39.0], [-14.64, 0.57, 38.76], [-12.19, 4.81, 38.47], [-1.95, 3.45, 38.44], [-1.95, 0.69, 38.44], [-12.19, 2.05, 38.42], [-14.64, 3.33, 38.13], [-13.82, 1.82, 37.88], [-11.35, 3.45, 37.85], [-0.62, 3.44, 37.33], [-1.65, 0.69, 36.74], [-0.7, 2.05, 36.32], [-0.74, 4.8, 36.29], [-13.62, 1.49, 36.2], [-11.43, 3.33, 36.12], [-10.88, 0.57, 35.82], [-12.05, 1.82, 35.54], [-14.97, 1.82, 35.17], [-11.08, 4.57, 34.98], [-0.39, 4.57, 34.61], [-14.77, 3.33, 34.33], [-15.31, 0.57, 34.02], [-1.96, 4.24, 33.95], [-12.4, 2.05, 33.86], [-12.36, 4.8, 33.83], [-13.31, 3.45, 33.41], [-12.29, 0.69, 32.82], [-15.24, 0.7, 32.3], [-9.94, 4.57, 32.27], [-10.76, 0.57, 32.02], [-0.53, 4.81, 31.74], [-13.61, 3.45, 31.71], [-13.61, 0.69, 31.71], [-0.53, 2.05, 31.68], [-10.76, 3.33, 31.4], [-9.94, 1.82, 31.14], [-15.24, 3.45, 31.11], [-12.29, 3.45, 30.6], [-13.36, 0.7, 30.0], [-12.38, 2.04, 29.62], [-12.42, 4.82, 29.58], [-9.71, 1.54, 29.48], [-15.24, 3.3, 29.35], [-14.79, 0.55, 29.03], [-0.38, 1.82, 28.7], [-11.09, 1.84, 28.5], [-14.98, 4.54, 28.16], [-12.06, 4.65, 27.92], [-11.0, 3.33, 27.65], [-11.25, 0.59, 27.38], [-13.53, 4.39, 27.11], [-0.67, 1.98, 26.97], [-0.83, 4.7, 27.19], [-1.68, 3.37, 26.46], [-0.7, 0.47, 26.03], [-10.98, 0.75, 25.63], [-13.47, 4.89, 25.43], [-15.04, 5.27, 25.01], [-12.55, 0.78, 25.16], [-9.89, 4.83, 25.54], [-5.93, 4.58, 44.75], [-8.22, 2.68, 45.34], [-3.25, 3.32, 45.16], [-1.96, 2.5, 44.65], [-7.29, 3.65, 44.44], [-4.52, 3.56, 44.14], [-5.54, 0.41, 43.47], [-4.75, 1.97, 43.24], [-4.37, 4.79, 42.92], [-1.95, 1.66, 43.1], [-7.52, 3.35, 42.78], [-7.03, 0.52, 42.56], [-8.16, 1.81, 42.31], [-3.38, 1.79, 42.05], [-7.2, 4.57, 41.64], [-4.21, 4.56, 41.28], [-3.13, 3.24, 41.06], [-3.61, 0.59, 40.77], [-5.81, 4.26, 40.67], [-8.52, 2.01, 40.62], [-8.48, 4.77, 40.52], [-9.44, 3.39, 40.16], [-8.4, 0.69, 39.56], [-3.57, 0.7, 39.04], [-6.05, 4.57, 39.0], [-6.87, 0.57, 38.76], [-4.41, 4.81, 38.47], [-9.72, 3.45, 38.44], [-9.72, 0.69, 38.44], [-4.41, 2.05, 38.42], [-6.87, 3.33, 38.13], [-6.05, 1.82, 37.88], [-3.58, 3.45, 37.85], [-8.4, 3.44, 37.33], [-9.42, 0.69, 36.74], [-8.47, 2.05, 36.32], [-8.51, 4.8, 36.29], [-5.84, 1.49, 36.2], [-3.65, 3.33, 36.12], [-3.11, 0.57, 35.82], [-4.27, 1.82, 35.54], [-7.19, 1.82, 35.17], [-3.31, 4.57, 34.98], [-8.16, 4.57, 34.61], [-7.0, 3.33, 34.33], [-7.54, 0.57, 34.02], [-9.73, 4.24, 33.95], [-4.62, 2.05, 33.86], [-4.59, 4.8, 33.83], [-5.54, 3.45, 33.41], [-4.51, 0.69, 32.82], [-7.46, 0.7, 32.3], [-2.16, 4.57, 32.27], [-2.98, 0.57, 32.02], [-8.3, 4.81, 31.74], [-5.84, 3.45, 31.71], [-5.84, 0.69, 31.71], [-8.3, 2.05, 31.68], [-2.98, 3.33, 31.4], [-2.16, 1.82, 31.14], [-7.46, 3.45, 31.11], [-4.51, 3.45, 30.58], [-5.49, 0.7, 30.0], [-4.55, 2.05, 29.59], [-4.69, 4.76, 29.48], [-1.96, 1.54, 29.4], [-7.49, 3.3, 29.44], [-6.96, 0.63, 29.12], [-8.16, 1.84, 28.82], [-3.35, 1.81, 28.36], [-7.14, 4.59, 28.41], [-4.38, 4.52, 27.73], [-3.2, 3.27, 27.39], [-3.94, 0.62, 27.25], [-6.02, 4.15, 27.2], [-8.68, 2.13, 27.09], [-8.57, 4.88, 27.57], [-9.53, 3.68, 26.92], [-8.57, 0.55, 26.37], [-3.79, 0.61, 25.5], [-6.31, 4.63, 25.56], [-7.19, 0.56, 25.44], [-4.69, 4.75, 25.14], [-2.15, 0.61, 25.19]], "largest_force_eV_per_A": 0.023}, "notes_on_the_results": {"warnings": ["Si₃N₄'s bare levels, and so the dipole, are those of its partly filled plane, and may be far from a real surface's. So may the line-up, where the crystals hardly bond.", "The joined cell has rearranged, moving an atom of N in Si₃N₄ by 1.5 Å, and another search could end elsewhere.", "Alone, the slab of Si₃N₄ has rearranged, moving an atom of N by 1.2 Å. Its bare levels are that slab's, and the work is measured against it."]}, "run_times": ["structure search with the learned potential PET-MAD and D3 (312 atoms): 1,547 s on 16 vCPUs (AMD EPYC).", "r²SCAN+rVV10 potentials and edges of a bulk crystal in our DFT code, 2 runs (4 to 28 atoms): 6 to 8 s each on 16 vCPUs (AMD EPYC, Intel Xeon).", "HSE06 band edges of a bulk crystal in our DFT code, 2 runs (4 to 28 atoms): 9 to 12 s each on 16 vCPUs (AMD EPYC, Intel Xeon).", "r²SCAN+rVV10 relaxation of a slab in our DFT code, 5 runs (144 to 312 atoms): 149 to 2,159 s each on 16 vCPUs (AMD EPYC).", "r²SCAN+rVV10 single point of a slab in our DFT code, 5 runs (144 to 312 atoms): 70 to 378 s each on 16 vCPUs (AMD EPYC)."]}